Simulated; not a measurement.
{"title": "Diffusion of He through TaSi₂, as an interstitial", "series": ["He in silicides, between the sites", "Light impurities in TaSi₂, between the sites"], "method": "Plane-wave PAW DFT in VASP 6.6.1, in a neutral periodic cell of the ideal crystal, of fixed size, with no spin–orbit coupling. The supercells have no spin, though PBEsol tested the guest's main structures for a moment. The learned potentials PET-MAD-S 1.6 and PET-OMAD-S 1.0 proposed structures and shaped the optimiser's steps, and give none of the values. r²SCAN relaxed them with quicker settings: a coarse 2×2×2 k-mesh, a smearing of 0.2 eV, a cutoff of 400 eV, and softer PAW datasets, some with fewer semicore shells. Those also gave the guest's force constants, by central differences with the host held still. Its final energies are single points at 500 eV, with the recommended or harder datasets, on a 5×4×4 mesh in the coarse mesh's density (Harris's energy), extrapolated from a smearing of 0.1 eV to none. For those each structure was given any symmetry that it had within 0.1 Å, and stretched to those datasets' lattice, which was relaxed at 800 eV. r²SCAN+rVV10, PBEsol and RPBE gave single points at those structures on the coarse mesh, stretched to each one's own lattice (for r²SCAN+rVV10 only to first order, by the pressure), and take r²SCAN's correction for the mesh and its force constants. Each relaxed its own gases and elements.", "search": "Between them the potentials found 17 forms and tried 107 paths. r²SCAN's runs on those that could matter numbered 69 for single points, 1 for relaxations and 16 for searches for saddles. Each new saddle that converged was followed down to its ends. Twenty random cases were searched again, harder and from another seed but with the same potentials. They gave no path that was over 0.02 eV (1%) lower. The guest may push out a host atom that stays near, but the crystal has no other defect. In a real film, grain boundaries are often much faster than the lattice.", "definitions": "A migration barrier is the highest saddle of the lowest path found on which the guest can travel without end in those directions, over its lowest form. Directions are on the conventional cell's three axes. The diffusivity is a lone interstitial's, from harmonic transition-state theory for each hop found, summed over the crystal's network of them. It counts only the guest's own vibrations, and leaves out the host's, tunnelling, recrossing, expansion, melting and changes of phase. The theory fails where a barrier is under a few kT, and an error of 0.1 eV is 0.75 decades at 400 °C. The activation energy and D₀ are those of the tangent to ln D against 1/kT. The permeability is the interstitials' steady flux times a film's thickness, with 1 bar of each named gas on one side and no guest on the other. It assumes a dilute solution, surfaces in equilibrium with the gases, and that no compound of the guest forms, so under a reactive gas it's only a coefficient, to be scaled down to the guest's real activity. A relaxation volume is the defect's swelling of the crystal at a fixed shape: the rise in the cell's pressure times its volume, over the bulk modulus for an even scaling of the perfect crystal. A free crystal's can differ much where the crystal is anisotropic or its atoms shift under pressure, and a small one even in sign. The strain energy is roughly what the even swelling would release, and hasn't been taken off.", "known_errors": "We found no sound measurement for this sort of guest and host, so these values are unchecked. In tests, a still finer mesh moved barriers by up to 0.04 eV (3%) in eight cases, harder datasets at 600 eV by up to 0.01 eV (1%) in six, and a self-consistent density by as much in five. The fine mesh's own correction can be 0.2 eV (about 10%), so the path that the coarse one chose may not be quite the lowest. The cell's size wasn't tested. Relaxation volumes come from the coarse mesh, and were up to 12% off for five interstitials, and probably about 20% for copper's vacancy, though one doubtful test gave 50%. A hop that seemed to lie well under the highest had only one single point, which can miss its top.", "host": {"name": "TaSi₂", "structure": "CrSi₂ type", "space_group": "P6_222 (180)", "r²SCAN lattice constants, Å": [4.782, 4.781, 6.559], "r²SCAN bulk modulus, under a uniform stretch with no relaxation, GPa": 198, "supercell": "162 sites, about 13 Å or more from their images", "formation energy, eV per atom": {"r²SCAN": -0.45, "r²SCAN+rVV10": -0.48, "PBEsol": -0.58, "RPBE": -0.45}, "r²SCAN mean Bader charges, e": {"Ta": 0.93, "Si": -0.47}}, "traps": "In r²SCAN, the Si vacancy binds this guest by 3.03 eV. In r²SCAN, the Ta vacancy binds this guest by 3.69 eV. With vacancies in equilibrium, r²SCAN has at most about 10^-9 of the guests as interstitials at 400 °C. So a measured diffusivity would be that much lower, unless the guest moves faster with vacancies, which wasn't calculated. Such traps lower the effective diffusivity, but not the steady permeation by interstitials.", "values": {"migration barrier in all three dimensions, eV": {"static": {"r²SCAN": 0.53, "r²SCAN+rVV10": 0.53, "PBEsol": 0.54, "RPBE": 0.56}, "with zero-point energies": {"r²SCAN": 0.48, "r²SCAN+rVV10": 0.49, "PBEsol": 0.49, "RPBE": 0.52}}, "agreement": "r²SCAN, r²SCAN+rVV10, PBEsol and RPBE put the lowest static barrier from 0.53 to 0.56 eV, a spread of 6% of r²SCAN's value.", "diffusivity in the fastest direction": {"direction, in r²SCAN at 400 °C": "along [0 0 1]", "log₁₀ D, with D in m²/s": {"100 °C": {"r²SCAN": -12.9, "r²SCAN+rVV10": -13.0, "PBEsol": -13.1, "RPBE": -13.4}, "400 °C": {"r²SCAN": -9.9, "r²SCAN+rVV10": -9.9, "PBEsol": -9.9, "RPBE": -10.1}, "800 °C": {"r²SCAN": -8.4, "r²SCAN+rVV10": -8.4, "PBEsol": -8.5, "RPBE": -8.6}}, "activation energy at 400 °C, eV": {"r²SCAN": 0.51, "r²SCAN+rVV10": 0.52, "PBEsol": 0.52, "RPBE": 0.55}, "log₁₀ D₀ at 400 °C, with D₀ in m²/s": {"r²SCAN": -6.0, "r²SCAN+rVV10": -6.0, "PBEsol": -6.0, "RPBE": -6.0}}, "diffusivity in the slowest direction": {"direction, in r²SCAN at 400 °C": "within the (0 0 1) plane", "log₁₀ D, with D in m²/s": {"100 °C": {"r²SCAN": -13.1, "r²SCAN+rVV10": -13.2, "PBEsol": -13.3, "RPBE": -13.6}, "400 °C": {"r²SCAN": -10.1, "r²SCAN+rVV10": -10.1, "PBEsol": -10.2, "RPBE": -10.4}, "800 °C": {"r²SCAN": -8.6, "r²SCAN+rVV10": -8.7, "PBEsol": -8.7, "RPBE": -8.8}}, "activation energy at 400 °C, eV": {"r²SCAN": 0.51, "r²SCAN+rVV10": 0.52, "PBEsol": 0.52, "RPBE": 0.55}, "log₁₀ D₀ at 400 °C, with D₀ in m²/s": {"r²SCAN": -6.2, "r²SCAN+rVV10": -6.2, "PBEsol": -6.2, "RPBE": -6.2}}, "log₁₀ of the permeability in the fastest direction, in atoms m⁻¹ s⁻¹": {"under He": {"100 °C": {"r²SCAN": -57.5, "r²SCAN+rVV10": -57.4, "PBEsol": -53.2, "RPBE": -56.4}, "400 °C": {"r²SCAN": -24.9, "r²SCAN+rVV10": -24.8, "PBEsol": -22.5, "RPBE": -24.2}, "800 °C": {"r²SCAN": -9.7, "r²SCAN+rVV10": -9.6, "PBEsol": -8.2, "RPBE": -9.3}}}}, "the lowest form, in r²SCAN": {"form": "The guest lies 1.79 Å from the nearest site, which is one of Si.", "guest's nearest atoms' distances, Å": {"Si": [1.97, 1.98, 1.98, 1.98]}, "guest's Bader charge, e": -0.22, "guest's Bader volume, Å³": 3.7, "quanta of the guest's vibrations, meV": [67, 81, 111], "relaxation volume, Å³": 7.1, "strain energy of the fixed cell, eV": 0.01, "atoms around the guest (x y z from it, Å)": "Si 0.08 -1.58 1.18; Si 1.33 -0.86 -1.18; Si -1.33 0.86 -1.18; Si -0.08 1.58 1.18; Ta -1.19 -2.10 -1.10; Ta -2.41 0.01 1.10; Ta 2.41 -0.01 1.10; Ta 1.19 2.10 -1.10; Ta 0.00 0.00 -3.25; Ta 0.00 0.00 3.25"}, "the highest saddle for travel in all three dimensions, in r²SCAN": {"on a hop in which": "the guest moves 1.72 Å", "form": "The guest lies 1.59 Å from the nearest site, which is one of Si.", "guest's nearest atoms' distances, Å": {"Ta": [1.87], "Si": [1.95, 2.09, 2.11]}, "guest's Bader charge, e": -0.18, "guest's Bader volume, Å³": 3.7, "quanta of the guest's vibrations across the path, meV": [68, 93], "relaxation volume, Å³": 7.7, "strain energy of the fixed cell, eV": 0.02, "atoms around the guest (x y z from it, Å)": "Ta -0.65 1.63 0.66; Si -0.76 -1.61 0.80; Si 1.91 0.26 0.80; Si 0.69 1.08 -1.68; Si 0.45 -1.93 -1.51; Ta -1.93 -0.56 -1.54; Ta 0.53 -0.53 2.86; Si -3.03 0.23 0.67; Ta 1.71 -2.59 0.68; Si -1.93 2.19 -1.52; Ta 2.89 -0.50 -1.50; Si 1.75 2.89 0.67"}, "path": {"about": "These hops can be repeated without end, with any steps between forms that differ by under 0.35 Å, which are taken to have no barrier and aren't listed. Energies here are r²SCAN's with the quicker settings, which can be 0.1 eV or more off, over form A, which is the lowest. A form with no energy wasn't fully relaxed in DFT, and its shape may be a learned potential's.", "forms": {"A": {"energy, eV": 0.0, "form": "The guest lies 1.79 Å from the nearest site, which is one of Si.", "guest's nearest atoms' distances, Å": {"Si": [1.97, 1.98, 1.98, 1.98]}}, "B": {"energy, eV": null, "form": "The guest lies 1.32 Å from the nearest site, which is one of Si.", "guest's nearest atoms' distances, Å": {"Ta": [1.73], "Si": [1.88]}}}, "hops": [{"from": "A", "to": "B", "in which": "the guest moves 1.72 Å", "top, eV": 0.55}, {"from": "B", "to": "A", "in which": "the guest moves 1.72 Å", "top, eV": 0.55}]}, "run_times": ["a perfect crystal, relaxed in r²SCAN in VASP, 4 runs (1 to 9 atoms): 60 to 698 s each on 32 vCPUs (AMD EPYC, Intel Xeon).", "a perfect crystal, relaxed in PBEsol in VASP, 3 runs (1 to 9 atoms): 35 to 310 s each on 32 vCPUs (AMD EPYC, Intel Xeon).", "a perfect crystal, relaxed in RPBE in VASP, 3 runs (1 to 9 atoms): 33 to 345 s each on 32 vCPUs (AMD EPYC, Intel Xeon).", "a perfect crystal, relaxed in r²SCAN+rVV10 in VASP, 3 runs (1 to 9 atoms): 73 to 308 s each on 32 vCPUs (AMD EPYC, Intel Xeon).", "a reference gas, relaxed in r²SCAN in VASP, with its vibrations (1 atoms): 48 s on 16 vCPUs (AMD EPYC).", "a reference gas, relaxed in PBEsol in VASP, with its vibrations (1 atoms): 33 s on 16 vCPUs (AMD EPYC).", "a reference gas, relaxed in RPBE in VASP, with its vibrations (1 atoms): 43 s on 16 vCPUs (AMD EPYC).", "a reference gas, relaxed in r²SCAN+rVV10 in VASP, with its vibrations (1 atoms): 65 s on 16 vCPUs (AMD EPYC).", "single points in r²SCAN and r²SCAN+rVV10 in VASP, with Bader charges by critic2, and r²SCAN's levels on the fine mesh, 6 runs (162 to 163 atoms): 3,279 to 8,983 s each on 32 vCPUs (AMD EPYC, Intel Xeon).", "a PBEsol single point in VASP, on the coarse mesh, 6 runs (162 to 163 atoms): 877 to 1,474 s each on 16 vCPUs (AMD EPYC, Intel Xeon).", "a RPBE single point in VASP, on the coarse mesh, 6 runs (162 to 163 atoms): 1,068 to 1,551 s each on 16 vCPUs (AMD EPYC, Intel Xeon).", "a search for forms and paths with the learned potential PET-MAD-S 1.6, which only proposes structures (163 atoms): 2,874 s on 8 vCPUs (AMD EPYC).", "a search for forms and paths with the learned potential PET-OMAD-S 1.0, which only proposes structures (163 atoms): 542 s on 8 vCPUs (Intel Xeon).", "the choice of the next runs, with any further paths from the learned potential PET-MAD-S 1.6, 17 runs: 2 to 392 s each on 4 vCPUs (AMD EPYC, Intel Xeon).", "a r²SCAN single point in VASP, to screen a proposed structure, 69 runs (163 atoms): 811 to 2,203 s each on 16 vCPUs (AMD EPYC, Intel Xeon).", "a r²SCAN relaxation in VASP, with the guest's force constants (163 atoms): 3,809 s on 32 vCPUs (AMD EPYC).", "a r²SCAN search for a saddle in VASP, with the guest's force constants and a descent to its ends, 10 runs (163 atoms): 2,183 to 6,181 s each on 32 vCPUs (AMD EPYC, Intel Xeon).", "a r²SCAN search for a saddle in VASP, from an elastic band, with the guest's force constants and a descent to its ends, 6 runs (163 atoms): 6,474 to 28,874 s each on 32 vCPUs (AMD EPYC).", "PBEsol single points in VASP, with and without spin, 2 runs (163 atoms): 2,310 to 2,922 s each on 16 vCPUs (AMD EPYC, Intel Xeon)."]}